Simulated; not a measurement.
{"title": "Diffusion of Rh through Ti₂N, as an interstitial", "series": ["Guests in Ti₂N, between the sites", "Rh in conducting nitrides, between the sites"], "method": "Plane-wave PAW DFT in our DFT code, in a neutral periodic cell of the ideal crystal, of fixed size, at 0 K, with no zero-point energy or spin–orbit coupling. The learned potential PET-MAD-S 1.6 proposed starting structures, and gives none of the values. r²SCAN relaxed them with quicker settings: a 2×2×2 k-mesh, a smearing of 0.2 eV, coarser grids, larger cores for a host's late metals, and plane waves that fade out around 390 eV. r²SCAN's energies are single points at those structures, on a 6×6×6 mesh (interpolated from a coarser one) with that cutoff at 510 eV and a search for lower electronic and magnetic states, and are extrapolated from a smearing of 0.1 eV to none. PBEsol, RPBE and optB86b-vdW gave single points on the coarse mesh, with spin only where r²SCAN has moments and with those structures stretched to each one's own lattice, and take r²SCAN's correction for the mesh. As a second code, VASP repeated r²SCAN's single points on the coarse mesh, at 600 eV and with its own PAW datasets, and takes the same correction. It's left out where its run seems to have lost the guest's moment, or didn't converge.", "search": "The potential found 11 forms and tried 71 paths between them. r²SCAN then made 21 relaxations, screened the saddles that could matter by single points, and made 17 climbing-image elastic bands, from bent starts. No saddle's vibrations were calculated. The search lets the guest push out a host atom that stays near, but adds no other defect to the ideal crystal. This is diffusion through the perfect lattice, while in a real film grain boundaries are often much faster.", "definitions": "The migration barrier is the highest saddle of the lowest path found on which the guest can travel without end, over the defect's lowest form. The highest saddle over the guest's own element is the solution energy plus the barrier. The guest comes from face-centred cubic Rh. A relaxation volume is by how much the defect would swell the crystal at a fixed shape (which the bulk modulus also assumes), and directions are on the conventional cell's three axes.", "known_errors": "Interstitials' barriers in compounds haven't been checked against measurements. In tests, a final mesh 1.6 times as dense moved 9 barriers by 0.01 eV on average (0.4% of their size, and 0.03 eV at most), and 21 vacancies' formation energies by 0.03 eV on average (1.4% of their size, and 0.13 eV at most). Cells of twice the size moved 14 barriers by 0.09 eV on average (3.0% of their size, and 0.39 eV at most), and 12 vacancies' formation energies by 0.07 eV on average (2.3% of their size, and 0.29 eV at most). VASP in our DFT code's place moved 7 barriers by 0.01 eV on average (0.3% of their size, and 0.02 eV at most), and 4 vacancies' formation energies by 0.01 eV on average (0.3% of their size, and 0.02 eV at most). The search can miss a lower path or form. Of 53 routes that a test searched again, twice as hard and with other potentials, 4 ended with a saddle or a resting form over 0.1 eV lower, and 2 with one that much higher, by up to 23% of the barrier. ", "host": {"name": "Ti₂N", "structure": "anti-rutile", "space_group": "P4_2/mnm (136)", "r²SCAN lattice constants, Å": [4.935, 4.935, 3.023], "r²SCAN bulk modulus, GPa": 217, "supercell": "96 sites, at least 11.57 Å from their images", "formation energy, eV per atom": {"r²SCAN": -1.47, "PBEsol": -1.47, "RPBE": -1.18, "optB86b-vdW": -1.45, "r²SCAN in VASP": -1.47}, "r²SCAN chemical potentials, in eV from the pure elements'": {"Ti-rich": {"Ti": 0.0, "N": -4.4}, "N-rich": {"Ti": -2.2, "N": 0.0}}}, "values": {"migration barrier, eV": {"r²SCAN": 0.38, "PBEsol": 0.37, "RPBE": 0.37, "optB86b-vdW": 0.36, "r²SCAN in VASP": 0.38}, "solution energy, eV": {"r²SCAN": 3.57, "PBEsol": 3.66, "RPBE": 3.51, "optB86b-vdW": 3.44, "r²SCAN in VASP": 3.55}, "highest saddle over the guest's own element, eV": {"r²SCAN": 3.94, "PBEsol": 4.03, "RPBE": 3.88, "optB86b-vdW": 3.8, "r²SCAN in VASP": 3.93}, "directions": "That barrier is for travel along [0 0 1] or any equivalent.", "migration barrier in all three dimensions, eV": {"r²SCAN": 2.25, "PBEsol": 2.39, "RPBE": 2.03, "optB86b-vdW": 2.27, "r²SCAN in VASP": 2.23}, "agreement": "r²SCAN, PBEsol, RPBE and optB86b-vdW put the migration barrier from 0.36 to 0.38 eV, a spread of 5% of r²SCAN's value."}, "rates": {"about": "Each is log₁₀ of a rate in s⁻¹, as ν exp(−E/kT) with that functional's energy. ν is 2.7 THz, the frequency in a sine-shaped well of the limiting hop's r²SCAN height, length and mass. That leaves out the entropy and the number of equivalent hops, which can add two or more decades, and an error of 0.1 eV is 0.75 decades at 400 °C.", "one interstitial's passages over the highest saddle": {"100 °C": {"r²SCAN": 7.3, "PBEsol": 7.5, "RPBE": 7.4, "optB86b-vdW": 7.6}, "400 °C": {"r²SCAN": 9.6, "PBEsol": 9.7, "RPBE": 9.7, "optB86b-vdW": 9.8}, "800 °C": {"r²SCAN": 10.7, "PBEsol": 10.7, "RPBE": 10.7, "optB86b-vdW": 10.8}}}, "the lowest form, in r²SCAN": {"form": "The guest lies off the sites, 1.9 Å from the nearest.", "guest's nearest atoms' distances, Å": {"Ti": [2.27, 2.27, 2.28, 2.29, 2.82, 2.83, 2.85, 2.85], "N": [2.64, 2.64, 2.68, 2.69]}, "guest's moment, μB": 0.0, "relaxation volume, Å³": 14.3, "atoms around the guest (x y z from it, Å)": "Ti 1.21 1.73 -0.84; Ti 1.71 -1.26 0.83; Ti -1.76 1.20 0.82; Ti -1.25 -1.74 -0.82; N 2.53 -0.01 -0.75; N -0.03 2.53 0.75; N -0.02 -2.57 0.75; N -2.58 -0.02 -0.75; Ti 0.95 1.42 2.24; Ti 1.41 -0.99 -2.24; Ti -1.47 0.95 -2.24; Ti -1.00 -1.46 2.24; N 2.47 -0.03 2.27; N -0.02 2.48 -2.28; N -0.03 -2.51 -2.27; N -2.52 -0.01 2.27"}, "the highest saddle, in r²SCAN": {"on a hop in which": "the guest moves 1.52 Å", "guest's nearest atoms' distances, Å": {"Ti": [2.15, 2.3, 2.42, 2.42, 2.58, 2.58], "N": [2.56, 2.67, 2.72, 2.72]}, "guest's moment, μB": 0.0, "relaxation volume, Å³": 14.1, "atoms around the guest (x y z from it, Å)": "Ti 1.50 -1.54 0.00; Ti -1.13 2.00 0.00; Ti -1.63 -0.86 -1.57; Ti -1.63 -0.86 1.57; N -2.54 0.32 0.00; Ti 1.59 1.39 -1.49; Ti 1.59 1.39 1.49; N 2.65 0.30 0.00; N 0.05 -2.26 -1.52; N 0.05 -2.26 1.52; N 0.03 2.81 -1.51; N 0.03 2.81 1.51; Ti 1.00 -1.16 -2.95; Ti 1.00 -1.16 2.95; Ti -0.95 -3.19 0.00"}, "path": {"about": "Energies here are r²SCAN's with the quicker settings, over form A, which is the lowest with the final ones. These hops can be repeated without end, and each round advances the guest by 1.51 Å along [0 0 1] on average.", "forms": {"A": {"energy, eV": 0.0, "form": "The guest lies off the sites, 1.9 Å from the nearest."}}, "hops": [{"from": "A", "to": "A", "in which": "the guest moves 1.52 Å", "top, eV": 0.36}]}, "run_times": ["r²SCAN relaxation of the perfect supercell, in our DFT code (96 atoms): 59 s on 16 vCPUs (AMD EPYC).", "r²SCAN single points at the full cutoff, on the fine mesh with a search for lower electronic states, and on the coarse mesh, in our DFT code (96 atoms): 1,086 s on 16 vCPUs (Intel Xeon).", "single points in PBEsol, RPBE, optB86b-vdW, in our DFT code (96 atoms): 85 s on 8 vCPUs (AMD EPYC).", "relaxations of a reference crystal or molecule in each functional, in our DFT code, 8 runs (1 to 6 atoms): 7 to 43 s each on 8 vCPUs (AMD EPYC).", "a search for forms and paths with the learned potential PET-MAD-S 1.6, which only proposes structures (97 atoms): 979 s on 8 vCPUs (Intel Xeon).", "a stretch of the search for the lowest path, which is many r²SCAN relaxations and elastic bands, in our DFT code (97 atoms): 456 s on one H100.", "r²SCAN single points at the full cutoff, on the fine mesh with a search for lower electronic states, and on the coarse mesh, in our DFT code, 4 runs (97 atoms): 28 to 38 s each on one H100.", "single points in PBEsol, RPBE, optB86b-vdW, in our DFT code (97 atoms): 22 s on one H100."]}